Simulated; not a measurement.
{"formula": "SrRu4Bi12", "space_group": "Im-3", "property": "Bader charges", "method": {"name": "r²SCAN+rVV10, with Bader's analysis of the density", "program": "our DFT code", "known_error": "In our tests on over 100 crystals, our DFT code's and VASP's mean charges of an element differed by 0.01 e in the median, and by about 0.3 e at most, in perchlorates, where our DFT code's match a calculation with all the electrons."}, "notes": ["A Bader charge is not an oxidation state: in a salt it's usually smaller, and in an alloy it also counts how the atoms share the space.", "Our own script averages the atoms' charges, and gives any maximum of the density on a bond between two like atoms of a non-metal or metalloid to those atoms.", "Electrons between the atoms, as in an electride, count as an atom's unless the density has a maximum there.", "The values leave out spin–orbit coupling."], "caution": "The crystal's structure or ground state is in some doubt; see the notes after the results.", "values": {"mean_charges_e": {"Sr": 1.4, "Ru": -0.48, "Bi": 0.04}, "mean_basin_volumes_Å3": {"Sr": 20.8, "Ru": 20.5, "Bi": 29.4}}, "structure": {"cell": {"a": 9.692}, "sites": [["Sr", "2a", 0, 0, 0], ["Ru", "8c", 0.25, 0.25, 0.25], ["Bi", "24g", 0, 0.161, 0.3378]], "relaxed_in": "r²SCAN+rVV10", "starting_structure": "a guess, made by putting other elements into another crystal's structure, and relaxing or resizing it with learned potentials"}, "ground_state": {"method": "r²SCAN+rVV10", "program": "our DFT code", "energy_above_hull_meV_per_atom": 56, "magnetic_order": "none"}, "notes_on_the_results": {"notes": ["The remaining notes are on the crystal's structure and ground state.", "Spin–orbit coupling takes the ground state's density of states at the Fermi level from 0.76 to 0.49 per eV per atom. So large a change may come from a sharp peak, and is then unreliable."]}, "run_times": {"this_property": ["Our DFT code, r²SCAN+rVV10 single point with Bader charges (17 atoms, 6×6×6 k-mesh): 13 s on 16 vCPUs (Intel Xeon)."]}}